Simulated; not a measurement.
{"property": "how strain changes a point defect's energies", "host": "rock-salt MgO", "formula": "MgO", "defect": "Na on a site of Mg paired with an interstitial H", "symbol": "Na_Mg–H_i", "method": "Plane-wave PAW DFT, in a supercell of 160 sites with one k-point away from Γ, Gaussian smearing of 0.01 eV and no symmetry, at 0 K and without vibrations, dispersion or spin–orbit coupling. Each charge starts from its own lowest site, structure and spin, which a search of many sites, rebonded shapes and random moves had found in r²SCAN and HSE06, without strain and with an older build. HSE06 relaxed the atoms to 0.005 eV/Å without strain, and to 0.01 at each strain of the series. DD-r²SCAN and r²SCAN each moved the atoms again, without strain. Each method has its own lattice and elastic constants, and its cutoff's middle is 510 eV in HSE06, 570 eV in DD-r²SCAN and 570 eV in r²SCAN. DD-r²SCAN is a dielectric-dependent global hybrid on r²SCAN, whose 33.3% of exact exchange is the inverse of r²SCAN's optical permittivity. G₀W₀ gives only the slope of the host's gap, on r²SCAN's orbitals and lattice and among 6×6×6 k-points. Each relaxed cell was searched for lower electronic states. A strained one starts from the unstrained structure and magnetic order, so another form may come lower under strain. Dipoles come from the stress less the perfect supercell's, averaged over the defect's own symmetry.", "known_error": "Against measurements, and as a share of their mean size, HSE06 missed the volumes of 12 dopants in Si, Ge, GaAs and diamond by 20% on average, the pressure shifts of 16 levels in Si, Ge, GaAs and InP by 19%, and the traceless dipoles of 6 defects in Si and diamond by 26%, with every clear sign right. Most of those levels' shifts are largely the band's own. No other host was checked, and so no oxide or nitride.", "definitions": "Strain and stress are positive in tension. The conventional cell's a lies along x and its b in the plane of x and y, and tensors are listed as xx, yy, zz, yz, xz and xy. The elastic dipole is minus the formation energy's slope in the strain, with the atoms' chemical potentials fixed. The relaxation volume is that energy's slope in the pressure, where 1 Å³ is 6.24 meV/GPa. It's the crystal's change of volume at a fixed number of sites. An atom's listed neighbours are only its nearest, and may leave out bonds that are over about a tenth longer. Under biaxial strain the crystal is a film on the named plane with a free face, and under uniaxial stress a bar along the named direction with free sides, both by linear elasticity. Slopes are for the printed orientation under each equivalent plane or direction. The series takes at each sign the one that lowers the energy most, as if the defect could turn.", "notes": ["By the search it can also take the charge -2, at which it wasn't strained."], "host_crystal": {"space_group": "Fm-3m", "a_b_c_Å": {"HSE06": [4.202, 4.202, 4.202], "DD-r²SCAN": [4.166, 4.166, 4.166], "r²SCAN": [4.204, 4.204, 4.204]}, "volume_per_atom_Å3": {"HSE06": 9.27, "DD-r²SCAN": 9.04, "r²SCAN": 9.29}, "bulk_modulus_GPa": {"HSE06": 167, "DD-r²SCAN": 181, "r²SCAN": 167}, "elastic_constants_in_HSE06_GPa": {"C11": 306, "C12": 97, "C44": 155}, "band_gap_eV": {"HSE06": 6.55, "DD-r²SCAN": 8.94, "r²SCAN": 5.69}, "gap_under_pressure_meV_per_GPa": {"HSE06": 64.5, "DD-r²SCAN": 64.7, "r²SCAN": 61.2, "G₀W₀": 73.0}}, "states": [{"charge": 0, "net_spin_μB": 0, "structure_in_HSE06": {"point_group_within_0.1_Å": "m", "in_words": "One Na has 1 H at 1.80 Å, 6 O at 2.08 to 2.35 Å and 7 Mg at 2.81 to 2.96 Å, and lies 0.20 Å from a site of Mg, which in the perfect crystal has 6 neighbours at a mean 2.10 Å. One H lies between the sites, with 1 O at 0.96 Å.", "nearest_atoms_Å": ["Na 0.26 0.82 0.26", "H -0.26 -0.82 -0.26", "O 0.20 -1.53 0.20", "O 0.20 2.90 0.20", "O 0.19 0.64 2.42", "O 2.42 0.64 0.20", "O 0.20 0.59 -1.98", "O -1.98 0.59 0.20", "Mg 2.30 2.76 0.20", "Mg 0.19 2.75 2.30", "Mg 0.20 2.75 -1.89", "Mg -1.89 2.74 0.19", "Mg 2.29 0.65 2.29", "Mg -1.89 0.64 2.29", "Mg 2.29 0.64 -1.89"]}, "Bader_charges_and_volumes_in_HSE06": "Na +0.83 e and 6.1 Å³; H +0.52 e and 1.6 Å³; the perfect host's Mg +1.74 e and 4.5 Å³; the perfect host's O -1.74 e and 14.1 Å³", "elastic_dipole_eV": {"HSE06": [8.8, 8.0, 8.8, 1.9, -1.0, 1.9], "DD-r²SCAN": [8.9, 8.2, 8.9, 2.0, -1.0, 2.0], "r²SCAN": [8.6, 7.8, 8.6, 1.9, -1.0, 1.9]}, "relaxation_volume_Å3": {"HSE06": 8.2, "DD-r²SCAN": 7.7, "r²SCAN": 8.0}, "slopes_of_the_formation_energy": {"meV_per_%_of_biaxial_strain": {"(0 0 1), (1 0 0)": {"HSE06": -112, "DD-r²SCAN": -117, "r²SCAN": -111}, "(0 1 0)": {"HSE06": -126, "DD-r²SCAN": -130, "r²SCAN": -125}}, "meV_per_%_of_strain_under_uniaxial_stress": {"[1 1 0], [0 1 1]": {"HSE06": -73, "DD-r²SCAN": -76, "r²SCAN": -73}, "[1 -1 0], [0 1 -1]": {"HSE06": -33, "DD-r²SCAN": -34, "r²SCAN": -33}, "[1 0 -1]": {"HSE06": -70, "DD-r²SCAN": -71, "r²SCAN": -70}, "[1 0 1]": {"HSE06": -50, "DD-r²SCAN": -51, "r²SCAN": -49}}}}], "agreement_of_the_methods": "Each of the defect's volumes and slopes has 3 methods. Of the 7 that aren't close to zero, they agree on every sign, and their range is a median 4% of the largest size.", "series_in_HSE06": {"hydrostatic_pressure": {"volume_change_%": [-1.5, 0.0, 1.5], "pressure_GPa": [2.59, 0.0, -2.42], "band_gap_eV": [6.718, 6.554, 6.395], "charge_0": {"change_in_formation_energy_meV": [128, 0, -128], "mean_distance_from_Na_to_its_1_nearest_H_Å": [1.783, 1.797, 1.811], "mean_distance_from_H_to_its_1_nearest_O_Å": [0.959, 0.959, 0.959]}}, "biaxial_strain_on_(0 0 1)_unless_another_is_named": {"strain_%": [-2.0, -1.0, 0.0, 1.0, 2.0], "stress_GPa": [-7.76, -3.63, 0.0, 3.2, 6.02], "volume_change_per_unit_strain": 1.36, "band_gap_eV": [6.792, 6.671, 6.554, 6.392, 6.232], "charge_0": {"plane": ["(0 0 1)", "(0 0 1)", null, "(0 1 0)", "(0 1 0)"], "change_in_formation_energy_meV": [220, 111, 0, -126, -252], "mean_distance_from_Na_to_its_1_nearest_H_Å": [1.769, 1.784, 1.797, 1.815, 1.837], "mean_distance_from_H_to_its_1_nearest_O_Å": [0.96, 0.959, 0.959, 0.959, 0.959]}}, "uniaxial_stress_along_[1 1 0]_unless_another_is_named": {"strain_%": [-1.0, 0.0, 1.0], "stress_GPa": [-3.36, 0.0, 3.15], "volume_change_per_unit_strain": 0.65, "band_gap_eV": [6.59, 6.554, 6.438], "charge_0": {"direction": ["[1 -1 0]", null, "[1 1 0]"], "change_in_formation_energy_meV": [32, 0, -79], "mean_distance_from_Na_to_its_1_nearest_H_Å": [1.79, 1.797, 1.792], "mean_distance_from_H_to_its_1_nearest_O_Å": [0.96, 0.959, 0.96]}}}, "run_times": ["HSE06 relaxation and search for lower states of the perfect supercell, in the DFT code (160 atoms): 27 s on one H100.", "HSE06 relaxation and search for lower states, in the DFT code (161 atoms): 26 s on one H100.", "HSE06 relaxations and searches for lower states under strain of the perfect supercell, in the DFT code (160 atoms): 40 s on one H100.", "HSE06 relaxations and searches for lower states under strain of the perfect supercell, in the DFT code, 4 runs (160 atoms): 38 to 82 s each on one H200.", "HSE06 relaxations and searches for lower states under strain, in the DFT code (161 atoms): 180 s on one H100.", "DD-r²SCAN relaxation and search for lower states of the perfect supercell, in the DFT code (160 atoms): 33 s on one H200.", "DD-r²SCAN relaxation and search for lower states, in the DFT code (161 atoms): 57 s on one H100.", "r²SCAN relaxation and search for lower states of the perfect supercell, in the DFT code (160 atoms): 104 s on 8 vCPUs (AMD EPYC).", "r²SCAN relaxation and search for lower states, in the DFT code (161 atoms): 137 s on 8 vCPUs (Intel Xeon)."]}